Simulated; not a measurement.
{"property": "energy of slip along a plane", "host": "GaAs", "host_structure": "wurtzite", "slip": "slip by 1/3[2 -1 -1 0] on (0 0 0 1), in the shuffle set", "series": ["The slip by 1/3[2 -1 -1 0] on (0 0 0 1), in the shuffle set in wurtzite crystals", "Slip in wurtzite GaAs"], "definition": "It's the generalised stacking-fault energy: the excess over the perfect crystal, for each unit of area, as the crystal above a plane slips on that below. Its highest value is the unstable fault energy, and isn't a dislocation's Peierls barrier. On the straight path the atoms and the cell relax only along the normal. Its second half mirrors its first. On the free path they also relax sideways, at right angles to the vector. No atom relaxes along the vector, and the plane keeps its smallest cell, so a lower route may exist. Where the plane has unlike gaps between its layers of atoms, the curve is for one of them, which the structure shows.", "method": "r²SCAN, with plane waves and PAW, in a leaning periodic cell of 12 atoms with no vacuum, and one slip plane in its 20 Å. The learned potential PET-MAD mapped 165 shifts, up to 1.4 Å to either side of the straight path. Its lowest route gave the free path's starts. The plane waves faded out smoothly about a cutoff of 390 eV, with Gaussian smearing of 0.05 eV, and energies are taken to zero width. It was relaxed on 7×7×1 (generalised) k-points, and its energy is on 12×12×1 (generalised). The DFT code's search for lower electronic states ran on each final structure, and included magnetic ones. HSE06, PBEsol and LDA repeated the highest points as single points on r²SCAN's structures, at 300, 300 and 300 eV. The structures were scaled by 0.998 for PBEsol and 0.989 for LDA, which brings the pure host to that functional's own volume. HSE06 took the coarser mesh, and its energies add r²SCAN's change from that to the finer one. There is no spin–orbit coupling, and no vibration or temperature. Neighbours are listed out to 2.99 Å, or to 1.22 times the nearest one's distance if that is more.", "known_errors": "The energy of slip hasn't been checked against measurements. Cells half as long again moved six curves' tops by 0.3% on average. A search on a wider grid, with about four times the points, found no lower unbroken path for any of 20 curves drawn at random.", "doubts": ["Some of these results are doubtful; see the notes after them."], "geometry_r2SCAN": {"vector_in_the_printed_cells_ang": [-1.997, 3.459, 0.0], "its_length_ang": 3.994, "gap_between_the_atomic_planes_ang": 2.463}, "straight_path": {"highest_energy_mJ_per_m2": {"r2SCAN": 1362, "HSE06": 1363, "PBEsol": 1173, "LDA": 1230}, "agreement": "The methods agree on the sign. They span 190, or 15% of their mean size.", "its_share_of_the_vector": 0.5, "steepest_slope_r2SCAN_GPa": 11.42, "curve_r2SCAN": {"share_of_the_vector": [0.071, 0.143, 0.214, 0.286, 0.357, 0.429, 0.5], "energy_mJ_per_m2": [36.6, 148, 335, 598, 915, 1213, 1362], "restoring_stress_GPa": [2.57, 5.23, 7.94, 10.38, 11.41, 8.6, 0.0], "expansion_along_the_normal_ang": [0.0, -0.02, -0.03, -0.03, -0.02, 0.02, 0.06], "gap_on_the_mesh_eV": [1.27, 1.27, 1.24, 0.98, 0.67, 0.32, 0.2], "shortest_distance_across_the_plane_ang": ["Ga–As 2.47", "Ga–As 2.49", "Ga–As 2.53", "Ga–As 2.59", "Ga–As 2.70", "Ga–As 2.86", "Ga–As 3.05"]}, "at_the_highest_point_r2SCAN": {"on_the_coarser_mesh_mJ_per_m2": 1363, "nearest_inequivalent_atoms": [{"element": "Ga", "height_ang": -4.53, "neighbours_ang": "3 As at 2.451, 1 As at 2.486", "bader_charge_e": 0.75}, {"element": "As", "height_ang": -2.05, "neighbours_ang": "3 Ga at 2.474, 1 Ga at 2.486", "bader_charge_e": -0.69}, {"element": "Ga", "height_ang": -1.15, "neighbours_ang": "3 As at 2.474", "bader_charge_e": 0.78}, {"element": "As", "height_ang": 1.15, "neighbours_ang": "3 Ga at 2.491", "bader_charge_e": -0.81}, {"element": "Ga", "height_ang": 2.09, "neighbours_ang": "1 As at 2.475, 3 As at 2.491", "bader_charge_e": 0.73}, {"element": "As", "height_ang": 4.57, "neighbours_ang": "3 Ga at 2.449, 1 Ga at 2.475", "bader_charge_e": -0.76}], "cell_ang": [[3.994, 0.0, 0.0], [1.997, 3.459, 0.0], [-0.999, 1.73, 19.822]], "atoms_ang": ["As 3.994 2.306 1.204", "Ga 1.997 1.153 2.034", "As 1.997 1.153 4.519", "Ga 3.994 2.306 5.414", "As 2.996 4.036 7.716", "Ga 0.999 2.883 8.657", "As 0.999 2.883 11.132", "Ga 2.996 4.036 11.955", "As 2.996 4.036 14.428", "Ga 0.999 2.883 15.256", "As 0.999 2.883 17.729", "Ga 2.996 4.036 18.556"]}}, "free_path": {"highest_energy_mJ_per_m2": {"r2SCAN": 1256, "HSE06": 1255, "PBEsol": 1065, "LDA": 1117}, "agreement": "The methods agree on the sign. They span 191, or 16% of their mean size.", "its_share_of_the_vector": 0.5, "curve_r2SCAN": {"share_of_the_vector": [0.071, 0.143, 0.214, 0.286, 0.357, 0.429, 0.5, 0.571, 0.643, 0.714, 0.786, 0.857, 0.929], "energy_mJ_per_m2": [36.5, 147, 331, 583, 875, 1135, 1256, 1135, 875, 583, 331, 147, 36.5], "restoring_stress_GPa": [2.57, 5.16, 7.71, 9.81, 10.28, 7.15, 0.0, -7.15, -10.28, -9.81, -7.71, -5.16, -2.57], "expansion_along_the_normal_ang": [0.0, -0.02, -0.03, -0.04, -0.05, -0.05, -0.06, -0.05, -0.05, -0.04, -0.03, -0.02, 0.0], "move_to_the_side_ang": [0.01, 0.04, 0.11, 0.2, 0.34, 0.52, 0.6, 0.52, 0.34, 0.2, 0.11, 0.04, 0.01], "gap_on_the_mesh_eV": [1.27, 1.27, 1.26, 1.03, 0.76, 0.4, 0.18, 0.4, 0.76, 1.03, 1.26, 1.27, 1.27], "shortest_distance_across_the_plane_ang": ["Ga–As 2.47", "Ga–As 2.49", "Ga–As 2.52", "Ga–As 2.58", "Ga–As 2.68", "Ga–As 2.82", "Ga–As 3.00", "Ga–As 2.82", "Ga–As 2.68", "Ga–As 2.58", "Ga–As 2.52", "Ga–As 2.49", "Ga–As 2.47"]}, "at_the_highest_point_r2SCAN": {"on_the_coarser_mesh_mJ_per_m2": 1257, "nearest_inequivalent_atoms": [{"element": "Ga", "height_ang": -4.46, "neighbours_ang": "3 As at 2.451, 1 As at 2.481", "bader_charge_e": 0.75}, {"element": "As", "height_ang": -1.99, "neighbours_ang": "1 Ga at 2.425, 1 Ga at 2.481, 2 Ga at 2.493", "bader_charge_e": -0.7}, {"element": "Ga", "height_ang": -1.11, "neighbours_ang": "1 As at 2.425, 2 As at 2.493", "bader_charge_e": 0.79}, {"element": "As", "height_ang": 1.11, "neighbours_ang": "1 Ga at 2.454, 2 Ga at 2.516", "bader_charge_e": -0.81}, {"element": "Ga", "height_ang": 2.06, "neighbours_ang": "1 As at 2.454, 1 As at 2.472, 2 As at 2.516", "bader_charge_e": 0.72}, {"element": "As", "height_ang": 4.53, "neighbours_ang": "3 Ga at 2.448, 1 Ga at 2.472", "bader_charge_e": -0.76}], "cell_ang": [[3.994, 0.0, 0.0], [1.997, 3.459, 0.0], [-1.522, 1.427, 19.712]], "atoms_ang": ["As 4.219 2.436 1.274", "Ga 2.221 1.282 2.105", "As 2.020 1.166 4.576", "Ga 3.975 2.295 5.460", "As 2.697 3.863 7.672", "Ga 0.738 2.732 8.624", "As 0.674 2.695 11.095", "Ga 2.672 3.849 11.918", "As 2.675 3.851 14.389", "Ga 0.679 2.698 15.218", "As 0.684 2.701 17.689", "Ga 2.681 3.854 18.517"]}}, "perfect_crystal_r2SCAN": {"space_group": "P6_3mc (186)", "unstrained_cell_to_which_the_indices_refer": {"a_ang": 3.994, "b_ang": 3.994, "c_ang": 6.589, "alpha": 90.0, "beta": 90.0, "gamma": 120.0}, "bulk_modulus_at_fixed_shape_and_sites_GPa": 72, "unstrained_gap_eV": 0.96, "atoms": [{"element": "As", "neighbours_ang": "3 Ga at 2.451, 1 Ga at 2.463", "bader_charge_e": -0.78}, {"element": "Ga", "neighbours_ang": "3 As at 2.451, 1 As at 2.463", "bader_charge_e": 0.78}]}, "notes_on_the_results": {"doubts": ["In HSE06 the DFT code warned of gap_may_close. That is a numerical caution on a cell with little or no gap, and not a finding."]}, "run_times": ["r²SCAN relaxation of the perfect crystal, in the DFT code (4 atoms): 16 s on 8 vCPUs (AMD EPYC).", "a search of paths of slip on the learned potential PET-MAD (8 atoms): 35 s on 16 vCPUs (Intel Xeon).", "r²SCAN single points of the perfect crystal, in the DFT code (12 atoms): 24 s on 8 vCPUs (AMD EPYC 9755).", "r²SCAN relaxations and single points along a slip, in the DFT code, 3 runs (12 atoms): 59 to 1,192 s each on 16 vCPUs (AMD EPYC, Intel Xeon).", "HSE06 single points on r²SCAN's structures, in the DFT code (12 atoms): 214 s on 16 vCPUs (AMD EPYC 9755).", "PBEsol search for the perfect crystal's volume, in the DFT code (4 atoms): 12 s on 8 vCPUs (Intel Xeon).", "PBEsol single points on r²SCAN's structures, in the DFT code (12 atoms): 64 s on 16 vCPUs (Intel Xeon).", "LDA search for the perfect crystal's volume, in the DFT code (4 atoms): 10 s on 8 vCPUs (Intel Xeon).", "LDA single points on r²SCAN's structures, in the DFT code (12 atoms): 42 s on 16 vCPUs (Intel Xeon)."]}